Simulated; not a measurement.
{"formula": "Au3SbS3", "space_group": "R3c", "property": "phonon spectrum", "method": {"name": "harmonic phonons by finite displacements in r²SCAN", "program": "The DFT code for the forces and phonopy 4.13 for the interpolation, with our own scripts for the force constants and sums", "known_error": "In our tests of r²SCAN on insulators without moments, the highest optical frequency at Γ, without any longitudinal shift, was typically 1.3% from the measured one (91 crystals) and the entropy at 298 K 1.2% (62), with nine in ten within about 6 and 4%, but one soft polar mode was 30% too low."}, "notes": ["The force constants are from frozen waves at 4 distinct wavevectors, on a superlattice that is at least 14 Å across.", "The LO–TO splitting is from Born charges and ε∞ found by perturbation theory with r²SCAN.", "The sums over the modes are given whether or not the crystal survives to each temperature, and leave out anharmonicity and thermal expansion.", "An instability between the calculated wavevectors could be missed, as could a weak one to a uniform strain.", "The Debye temperature is that of a Debye spectrum with the same mean frequency, and can lie far from the usual one, which rests on the sound waves.", "The dispersion's lines are in the reciprocal axes of the conventional cell, and run from Γ up to the wave that doubles the primitive cell. A point with * is interpolated, which is least sure for the lowest branches, and can make a real mode imaginary. At ζ = 0 the longitudinal modes have their shift for that direction.", "Wavevectors q are in the reciprocal axes of the conventional cell. After ≡ comes the shortest equivalent one.", "The values leave out spin–orbit coupling.", "The remaining notes are on the crystal's structure and ground state.", "The gap in r²SCAN is typically 20 to 30% too narrow, by our tests."], "caution": "The crystal's structure or ground state is in some doubt; see the notes after the results.", "structure": {"cell": {"a": 10.952, "c": 9.267}, "sites": [["Au", "18b", 0.0628, 0.281, 0], ["Sb", "6a", 0, 0, 0.3147], ["S", "18b", 0.2102, 0.4445, 0.831]], "relaxed_in": "r²SCAN", "starting_structure": "a guess, made by putting other elements into another crystal's structure, and relaxing or resizing it with learned potentials"}, "values": {"has_imaginary_modes": false, "highest_frequency_cm-1": 358, "optical_frequencies_at_gamma_cm-1": [34, 34, 44, 46, 48, 48, 51, 51, 55, 62, 64, 66, 66, 73, 73, 96, 96, 104, 105, 105, 112, 227, 243, 243, 246, 260, 260, 315, 315, 322, 322, 333, 335, 340, 340, 345, 345, 351, 358], "frequencies_at_zone_boundary_cm-1": {"q = (1/2, 0, 1/2)": [24, 24, 31, 31, 39, 39, 43, 43, 47, 47, 52, 52, 58, 58, 68, 68, 77, 77, 95, 95, 104, 104, 110, 110, 237, 237, 246, 246, 257, 257, 316, 316, 324, 324, 333, 333, 340, 340, 345, 345, 355, 355], "q = (0, 1/2, 1) ≡ (1/2, 1/2, 0)": [27, 28, 33, 37, 38, 39, 43, 45, 48, 48, 57, 59, 61, 61, 67, 68, 68, 75, 84, 96, 97, 102, 111, 112, 237, 240, 245, 248, 251, 254, 319, 321, 323, 327, 330, 332, 339, 340, 344, 344, 352, 355], "q = (0, 0, 3/2) ≡ (0, 1, 1/2)": [30, 30, 37, 37, 37, 37, 51, 51, 51, 51, 56, 56, 66, 66, 66, 66, 80, 80, 92, 92, 92, 92, 105, 105, 240, 240, 240, 240, 254, 254, 324, 324, 324, 324, 328, 328, 342, 342, 342, 342, 353, 353]}, "dispersion_cm-1": {"(ζ, 0, 0)": {"ζ = 0": [0, 0, 0, 34, 34, 44, 46, 48, 48, 51, 51, 55, 62, 64, 66, 68, 73, 73, 96, 100, 104, 105, 105, 112, 227, 243, 245, 246, 260, 264, 315, 321, 322, 325, 333, 335, 340, 341, 345, 345, 351, 358], "ζ = 3/4*": [26, 31, 33, 36, 38, 42, 44, 46, 47, 47, 55, 57, 61, 63, 64, 66, 72, 72, 87, 90, 102, 104, 110, 111, 237, 240, 246, 247, 251, 255, 319, 321, 324, 326, 331, 331, 340, 340, 344, 344, 352, 354], "ζ = 3/2": [27, 28, 33, 37, 38, 39, 43, 45, 48, 48, 57, 59, 61, 61, 67, 68, 68, 75, 84, 96, 97, 102, 111, 112, 237, 240, 245, 248, 251, 254, 319, 321, 323, 327, 330, 332, 339, 340, 344, 344, 352, 355]}, "(ζ, ζ, 0)": {"ζ = 0": [0, 0, 0, 34, 34, 44, 46, 48, 48, 51, 51, 55, 62, 64, 66, 68, 73, 73, 96, 100, 104, 105, 105, 112, 227, 243, 245, 246, 260, 264, 315, 321, 322, 325, 333, 335, 340, 341, 345, 345, 351, 358], "ζ = 1/3*": [22, 24, 27, 37, 39, 40, 42, 46, 47, 49, 55, 57, 61, 63, 65, 67, 71, 74, 90, 96, 100, 101, 110, 111, 234, 241, 245, 247, 254, 257, 317, 322, 322, 326, 331, 333, 340, 341, 344, 345, 352, 355], "ζ = 1/2": [27, 28, 33, 37, 38, 39, 43, 45, 48, 48, 57, 59, 61, 61, 67, 68, 68, 75, 84, 96, 97, 102, 111, 112, 237, 240, 245, 248, 251, 254, 319, 321, 323, 327, 330, 332, 339, 340, 344, 344, 352, 355]}, "(0, 0, ζ)": {"ζ = 0": [0, 0, 0, 34, 34, 44, 46, 48, 48, 51, 51, 56, 64, 64, 66, 66, 73, 73, 96, 96, 105, 105, 106, 112, 230, 243, 243, 246, 260, 260, 315, 315, 322, 322, 333, 338, 340, 340, 345, 345, 356, 358], "ζ = 3/4*": [31, 31, 38, 38, 39, 40, 40, 41, 47, 47, 47, 51, 61, 64, 64, 66, 72, 72, 89, 89, 108, 108, 110, 112, 240, 241, 241, 251, 253, 253, 318, 318, 325, 325, 332, 332, 339, 339, 345, 345, 354, 355], "ζ = 3/2": [30, 30, 37, 37, 37, 37, 51, 51, 51, 51, 56, 56, 66, 66, 66, 66, 80, 80, 92, 92, 92, 92, 105, 105, 240, 240, 240, 240, 254, 254, 324, 324, 324, 324, 328, 328, 342, 342, 342, 342, 353, 353]}}, "density_of_states": {"bin_width_cm-1": 20, "percent_of_modes": [1, 12, 17, 13, 6, 8, 0, 0, 0, 0, 0, 3, 11, 0, 0, 3, 12, 13]}, "mean_frequency_cm-1": 167, "mean_frequency_by_element_cm-1": {"Au": 73, "Sb": 108, "S": 280}, "debye_temperature_of_the_mean_frequency_K": 320, "widest_gap_cm-1": 114, "branch_groups": [{"branches": 24, "range_cm-1": [0, 113], "kinetic_energy_percent": {"Au": 70, "Sb": 22}}, {"branches": 6, "range_cm-1": [227, 264], "kinetic_energy_percent": {"S": 85}}, {"branches": 12, "range_cm-1": [315, 358], "kinetic_energy_percent": {"S": 91}}], "zero_point_energy_meV_per_atom": 31.0, "vibrational_free_energy_meV_per_atom": {"50 K": 29, "100 K": 22, "200 K": -5, "298 K": -41, "600 K": -197, "1000 K": -462}, "vibrational_entropy_J_per_K_mol_atoms": {"50 K": 9.3, "100 K": 18.5, "200 K": 31.5, "298 K": 40.4, "600 K": 57.1, "1000 K": 69.7}, "isochoric_heat_capacity_J_per_K_mol_atoms": {"50 K": 11.0, "100 K": 15.9, "200 K": 21.2, "298 K": 23.1, "600 K": 24.4, "1000 K": 24.8}, "isochoric_specific_heat_at_298_K_J_per_g_K": 0.2, "mean_on_site_force_constant_N_per_m": {"Au": 115, "Sb": 118, "S": 163}, "rms_displacement_along_one_axis_at_298_K_Å": {"Au": 0.14, "Sb": 0.125, "S": 0.127}, "rms_displacement_along_one_axis_at_0_K_Å": {"Au": 0.042, "Sb": 0.042, "S": 0.052}, "rms_displacement_by_axis_at_298_K_Å": {"Au": {"c": 0.128, "perpendicular to c": 0.146}, "Sb": {"c": 0.111, "perpendicular to c": 0.131}, "S": {"c": 0.126, "perpendicular to c": 0.128}}}, "ground_state": {"method": "r²SCAN", "program": "dft", "energy_above_hull_meV_per_atom": 3, "magnetic_order": "none"}, "notes_on_the_results": {"notes": ["The optical frequencies at Γ are without the shift of the longitudinal modes, which takes none above the highest.", "The zone's boundary is listed only where a wave doubles the cell. The softest mode there has 77% of its kinetic energy on Au, 12% on S and 10% on Sb. Au moves furthest.", "The remaining notes are on the crystal's structure and ground state.", "Learned potentials relaxed some other structures of this formula and put them higher, and DFT didn't calculate them, so one may still be lower."]}, "run_times": {"this_property": ["r²SCAN single point (14 atoms, 128 k-points): 32 s on 4 vCPUs (AMD EPYC).", "r²SCAN single point, 63 runs: from 16 s (14 atoms, 128 k-points) to 67 s (28 atoms, 64 k-points) on 16 vCPUs, summing to 39 min.", "r²SCAN DFPT permittivity and Born charges with their ground state (14 atoms, 54 k-points, further k-points of its own for the field's response): 35 s on 16 vCPUs (AMD EPYC).", "phonopy, phonon spectrum and thermal properties from given force constants (14 atoms): 3 s on 4 vCPUs (Intel Xeon).", "phonopy, phonon density of states from given force constants (14 atoms): 2 s on 4 vCPUs (AMD EPYC).", "phonopy, phonon dispersion from given force constants (14 atoms): 2 s on 4 vCPUs (AMD EPYC).", "Together these used 11 vCPU-hours."]}}